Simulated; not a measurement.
{"formula": "Ba4Si2Te5Se3", "space_group": "P1", "property": "Bader charges", "method": {"name": "r²SCAN+rVV10, with Bader's analysis of the density", "program": "our DFT code", "known_error": "In our tests on over 100 crystals, our DFT code's and VASP's mean charges of an element differed by 0.01 e in the median, and by about 0.3 e at most, in perchlorates, where our DFT code's match a calculation with all the electrons."}, "notes": ["Sites are numbered by element in the order of the structure's list, and are given only where an element's atoms differ by 0.05 e or more.", "A Bader charge is not an oxidation state: in a salt it's usually smaller, and in an alloy it also counts how the atoms share the space.", "Our own script averages the atoms' charges, and gives any maximum of the density on a bond between two like atoms of a non-metal or metalloid to those atoms.", "The values leave out spin–orbit coupling.", "The remaining notes are on the crystal's structure and ground state.", "The gap in r²SCAN+rVV10 is typically 20 to 30% too narrow, by our tests.", "With spin–orbit coupling a gap in r²SCAN+rVV10 is usually too narrow, so it needn't be nearer the real one than the gap without."], "values": {"mean_charges_e": {"Ba": 1.45, "Si": 1.47, "Te": -0.98, "Se": -1.28}, "charges_of_unlike_sites_e": {"Si1": 1.31, "Si2": 1.64, "Te1": -1.0, "Te2": -0.98, "Te3": -0.92, "Te4": -1.01, "Te5": -0.98}, "mean_basin_volumes_Å3": {"Ba": 28.4, "Si": 12.2, "Te": 46.8, "Se": 35.8}}, "structure": {"cell": {"a": 7.277, "b": 7.364, "c": 9.447, "alpha": 71.27, "beta": 89.91, "gamma": 89.97}, "sites": [["Ba", "1a", 0, 0, 0], ["Ba", "1a", 0.0003, 0.9572, 0.5092], ["Ba", "1a", 0.4804, 0.4639, 0.3772], ["Ba", "1a", 0.4864, 0.4251, 0.9035], ["Si", "1a", 0.487, 0.0049, 0.7416], ["Si", "1a", 0.9902, 0.4149, 0.1545], ["Te", "1a", 0.4928, 0.8086, 0.5677], ["Te", "1a", 0.494, 0.8429, 0.0202], ["Te", "1a", 0.754, 0.2279, 0.6791], ["Te", "1a", 0.9918, 0.6124, 0.3273], ["Te", "1a", 0.9946, 0.5866, 0.8785], ["Se", "1a", 0.2387, 0.216, 0.2095], ["Se", "1a", 0.2412, 0.2033, 0.6866], ["Se", "1a", 0.7433, 0.2169, 0.2097]], "relaxed_in": "r²SCAN+rVV10", "starting_structure": "a guess, made by putting other elements into another crystal's structure, and relaxing or resizing it with learned potentials"}, "ground_state": {"method": "r²SCAN+rVV10", "program": "our DFT code", "energy_above_hull_meV_per_atom": 7, "magnetic_order": "none"}, "run_times": {"this_property": ["Our DFT code, r²SCAN+rVV10 single point with Bader charges (14 atoms, 90 k-points): 37 s on 16 vCPUs (AMD EPYC)."]}}